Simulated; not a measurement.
{"formula": "Cs3YTa2O8", "space_group": "P-3m1", "property": "orbital make-up of the electronic states", "method": {"name": "r²SCAN, with Löwdin's projections of the states", "program": "our DFT code", "known_error": "In our tests on 61 crystals, our DFT code and VASP agreed within 0.05 eV on a centre and 1 point on a share nine times in ten, but another choice of orbitals often changes a share by 10 to 60% of itself, and typically moves a centre by 0.1 eV, or by 0.3 for an early metal's d and 0.7 for a metal's p."}, "notes": ["Our DFT code projects the states on free atoms' orbitals, made orthogonal by Löwdin's method, and our own script averages over energy, so counts and shares are approximate.", "A shell's centre is the mean energy of the middle 80% of its filled states, over all its element's atoms, and its marks are the means around their 10% and 90% points. Its count includes its share of the bonds, so a formally empty shell has one too.", "What a shell has below the lowest energy that is counted, as in the 2s bands of N, O and F, is left out, so its count can be short.", "Energies are from the valence-band top, and states are counted down to −12 eV, or −17 for Cs 5p. A shell may have gaps between its marks, so its centre is a mean and needn't be a level. Weight in a distant band can pull a mark far out, and the centre too.", "The shares of the highest filled and the lowest empty state are means over any states that are degenerate with them. Those within 0.3 eV can differ, since a flatter band nearby can outweigh that state.", "The rest of the states lies in shells that aren't named, such as most elements' outer s, or in no orbital, as between the atoms. At the lowest empty state it is so large that the named shells are a poor description. Most metals' empty p shells aren't projected on, so their neighbours' counts and shares take in part of that weight.", "The empty d shell of Cs isn't projected on, so the other atoms' shares take in part of that weight.", "The d shell of Y is wide enough to take in part of the neighbours' states, so its weight in the filled states can be too high.", "These states are calculated without spin–orbit coupling, which would split Cs 5p and Ta 5d.", "The remaining notes are on the crystal's structure and ground state.", "In a wide-gap oxide of Ti, V, Nb, Ta, Mo or W, the gap in r²SCAN is typically 0 to 15% below the measured edge of absorption, by our tests."], "structure": {"cell": {"a": 6.303, "c": 8.402}, "sites": [["Cs", "1a", 0, 0, 0], ["Cs", "2d", "1/3", "2/3", 0.2776], ["Y", "1b", 0, 0, 0.5], ["Ta", "2d", "1/3", "2/3", 0.7259], ["O", "2d", "1/3", "2/3", 0.9406], ["O", "6i", 0.1707, 0.8293, 0.6556]], "relaxed_in": "r²SCAN", "starting_structure": "a guess, made by putting other elements into a known structure and scaling its cell"}, "values": {"filled_shells": {"Cs 5p": {"electrons_per_atom": 5.9, "centre_eV": -6.43, "lower_mark_eV": -6.7, "upper_mark_eV": -5.7}, "Y 4d": {"electrons_per_atom": 1.1, "centre_eV": -2.29, "lower_mark_eV": -4.0, "upper_mark_eV": -0.8}, "Ta 5d": {"electrons_per_atom": 2.6, "centre_eV": -2.43, "lower_mark_eV": -3.5, "upper_mark_eV": -1.8}, "O 2p": {"electrons_per_atom": 5.0, "centre_eV": -1.41, "lower_mark_eV": -2.9, "upper_mark_eV": -0.2}}, "shares_within_0.3_eV_of_the_valence_band_top_percent": {"O 2p": 97, "Ta 5d": 1, "the rest": 2}, "shares_within_0.3_eV_of_the_conduction_band_bottom_percent": {"Ta 5d": 35, "Y 4d": 27, "O 2p": 6, "the rest": 32}, "shares_of_the_highest_filled_state_percent": {"O 2p": 98, "the rest": 1}, "shares_of_the_lowest_empty_state_percent": {"the rest": 99}}, "ground_state": {"method": "r²SCAN", "program": "our DFT code", "energy_above_hull_meV_per_atom": 24, "magnetic_order": "none"}, "notes_on_the_results": {"notes": ["The highest energy at which Cs 5p holds most of the states is −6.13 eV, and the next band begins 2.90 eV above that."]}, "run_times": {"this_property": ["Our DFT code, r²SCAN single point with density of states (14 atoms, 75 k-points, 700-point k-mesh for the density of states): 17 s on 16 vCPUs (Intel Xeon)."]}}